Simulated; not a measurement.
{"formula": "CsBe2P3O10", "space_group": "C2/c", "property": "effective masses", "method": {"name": "r²SCAN without spin–orbit coupling or phonons, as the bare bands' conductivity masses, averaged over each edge's carriers at 300 K", "program": "The DFT code and BoltzTraP2 26.3.1", "known_error": "We have no test on bands as narrow as its holes', whose masses depend strongly on the functional, and whose real carriers often hop as small polarons, while in our tests the electrons' masses of 12 semiconductors were 8% off HSE06's."}, "notes": ["A carrier's mass is the harmonic mean over directions.", "The distance to the next band is the least at one k-point, among the states within 0.1 eV of the edge.", "A density-of-states mass gives the effective density of states at 300 K, and can lie under the conductivity mass where a band isn't parabolic.", "Values are capped at 50 mₑ. A heavier mass is only rough, and the interpolation's noise can make it far too light.", "Coordinates of k are in the reciprocal axes of the conventional cell.", "The remaining notes are on the crystal's structure and ground state.", "The gap in r²SCAN is typically 20 to 30% too narrow, by our tests."], "structure": {"cell": {"a": 12.244, "b": 8.878, "c": 9.027, "beta": 115.51}, "sites": [["Cs", "4e", 0, 0.2073, 0.25], ["Be", "8f", 0.2517, 0.0491, 0.0688], ["P", "4e", 0, 0.6376, 0.25], ["P", "8f", 0.1907, 0.1787, 0.755], ["O", "8f", 0.0554, 0.2539, 0.6597], ["O", "8f", 0.1003, 0.4519, 0.8772], ["O", "8f", 0.1803, 0.0652, 0.8731], ["O", "8f", 0.2119, 0.1093, 0.6176], ["O", "8f", 0.2251, 0.1911, 0.1626]], "relaxed_in": "r²SCAN", "starting_structure": "a guess, made by putting other elements into another crystal's structure, and relaxing or resizing it with learned potentials"}, "values": {"electron_mass_mₑ": 0.54, "electron_masses_by_direction_mₑ": {"at 4° from [10−1]": 0.53, "along b": 0.54, "at 15° from [101]": 0.56}, "electron_density_of_states_mass_mₑ": 0.53, "effective_density_of_conduction_states_at_300_K_per_cm3": 9.8e+18, "conduction_bottom_at": "Γ", "distance_to_the_next_conduction_band_eV": 1.56, "hole_mass_mₑ": "over 50", "hole_masses_by_direction_mₑ": {"at 9° from c": 26, "along b": "over 50", "at 9° from the normal to the bc plane": "over 50"}, "hole_density_of_states_mass_mₑ": 25, "effective_density_of_valence_states_at_300_K_per_cm3": 3.2e+21, "valence_top_at": "near k = (0.28, 0, −0.56)", "distance_to_the_next_valence_band_eV": 0.0}, "ground_state": {"method": "r²SCAN", "program": "dft", "energy_above_hull_meV_per_atom": 0, "magnetic_order": "none"}, "notes_on_the_results": {"notes": ["Holes, whose edge lies at a point near k = (0.28, 0, −0.56): 26.3 mₑ at 9° from c, 99 along b and 190 at 9° from the normal to the bc plane, with a harmonic mean of 56. Their density-of-states mass, with all bands and valleys, is 25.2 mₑ. At the edge's own wavevector, the next band lies 0.01 eV lower. Among the states within 0.1 eV of the edge, that vertical distance falls to zero."]}, "run_times": {"this_property": ["r²SCAN single point with band energies, 5 runs (32 atoms, 24 k-points): from 20 s (bands at 107 k-points) to 55 s (bands at 109 k-points) on 16 vCPUs (Intel Xeon), summing to 3.2 min.", "r²SCAN single point with band energies (32 atoms, 24 k-points, bands at 1 k-point): 19 s on 4 vCPUs (Intel Xeon).", "BoltzTraP2, band interpolation and Boltzmann transport (32 atoms, 6 bands, 220 irreducible k-points): 4 s on 4 vCPUs (AMD EPYC).", "Together these used 53 vCPU-minutes."]}}